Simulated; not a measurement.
{"formula": "HfVB2", "space_group": "Amm2", "property": "Bader charges", "method": {"name": "r²SCAN, with Bader's analysis of the density", "program": "our DFT code", "known_error": "In our tests on over 100 crystals, our DFT code's and VASP's mean charges of an element differed by 0.01 e in the median, and by about 0.3 e at most, in perchlorates, where our DFT code's match a calculation with all the electrons."}, "notes": ["Sites are numbered by element in the order of the structure's list, and are given only where an element's atoms differ by 0.05 e or more.", "A Bader charge is not an oxidation state: in a salt it's usually smaller, and in an alloy it also counts how the atoms share the space.", "Our own script averages the atoms' charges, and gives any maximum of the density on a bond between two like atoms of a non-metal or metalloid to those atoms.", "Electrons between the atoms, as in an electride, count as an atom's unless the density has a maximum there.", "The values leave out spin–orbit coupling."], "caution": "The crystal's structure or ground state is in some doubt; see the notes after the results.", "values": {"mean_charges_e": {"Hf": 1.47, "V": 0.89, "B": -1.18}, "charges_of_unlike_sites_e": {"B1": -1.11, "B2": -1.25}, "mean_basin_volumes_Å3": {"Hf": 12.6, "V": 10.7, "B": 10.4}}, "structure": {"cell": {"a": 3.079, "b": 3.251, "c": 8.787}, "sites": [["Hf", "2a", 0, 0, 0], ["V", "2b", 0.5, 0, 0.2882], ["B", "2a", 0, 0, 0.714], ["B", "2b", 0.5, 0, 0.6083]], "relaxed_in": "r²SCAN", "starting_structure": "a guess, made by putting other elements into a structure that a learned potential had relaxed, and scaling its cell"}, "ground_state": {"method": "r²SCAN", "program": "our DFT code", "energy_above_hull_meV_per_atom": 94, "magnetic_order": "antiferromagnetic"}, "notes_on_the_results": {"notes": ["The remaining notes are on the crystal's structure and ground state.", "Only some starts reach its moments, and DFT often gives such a metal moments that the real one lacks, so this one's may not be real."]}, "run_times": {"this_property": ["Our DFT code, r²SCAN single point with Bader charges (8 atoms, 2,880 k-points, spin-polarised): 2.0 min on 16 vCPUs (AMD EPYC)."]}}